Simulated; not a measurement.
{"material": "P-42₁c Pd₄Se(001) on Fm-3m BaSe(100)", "family": "metals on semiconductors and insulators", "design": {"substrate": "BaSe", "film": "Pd4Se", "fit": 1}, "method": "One abrupt interface between two stoichiometric slabs in vacuum, at 0 K, with the film strained to the substrate. Indices are on the axes of each space group's standard setting. Each crystal was relaxed beforehand in r²SCAN+rVV10 in VASP. The learned potential PET-MAD ranked its faces and endings, and with D3 chose the arrangement, and but for magnetic metals and some other magnets set the film's thinning and inner displacements and each slab's far face, which DFT holds as they are. r²SCAN+rVV10 in our DFT code (PAW, 480 eV, dipole correction) relaxed up to 6 Å on each side of the interface, and the same atoms of each slab alone, for up to three pairs of endings. The values are those of the pair with the highest work of separation less the cost of its two cuts, which is the potential's less what the bare slabs gain in DFT. Band edges are those of the unstrained bulk crystals in HSE06, plus any spin–orbit shift from r²SCAN in VASP, lined up by the atoms' potentials in each slab's middle, and followed to the interface along any field there.", "check_against_measurements": {"summary": "The barriers were compared with published measurements on 249 pairs, whatever face was measured and with a pair's two barriers related by its measured gap, and were 0.45 eV off for electrons and 0.53 for holes (root mean square), with the largest misses on wide gaps. Their differences between two substrates under one metal beat predicting none, though for electrons only narrowly without the gaps of over 5 eV, but those between two metals on one substrate didn't: they were 0.44 eV off against 0.38, though 70% of those measured at 0.2 eV or more had the right sign. The works were compared with those of 62 pairs, mostly from liquid drops on ceramics or glass and then raised by 28% (the median by which the solid metals' calculated surface energies exceed their liquids' measured surface tensions), and were 0.76 J/m² too high on average, most of all on nitrides, SiC and diamond, and their differences were worse than predicting none (1.04 against 0.54 J/m²). The dipole is unchecked. Where two metals' barriers were calculated to differ by 0.65 eV or more, the measured difference was typically a third of that, so a ranking of metals is the calculation's, and may not hold in real contacts. The 25 electron barriers that were calculated at 0.6 eV or less, with 1.5 eV or more for holes, were 0.5 eV too low on average. About a fifth of the library was added after this comparison: most of its magnets, ordered alloys and semimetals, every crystal of over 24 atoms, and those with Pr, Nd or a noble gas. Eleven electron barriers with those metals, seven of them Cr's, were then 0.77 eV off, or 0.43 without Cr on BN, which was 2.2 eV too low. Three more were stopped unfinished.", "properties": {"electron barrier": {"bar": "missed, with an error in a change of substrate of 0.63 eV, against a bar of 0.40 and 1.31 for predicting no change", "least_change_taken_as_resolved": "0.65 eV"}, "hole barrier": {"bar": "missed, with an error in a change of substrate of 0.80 eV, against a bar of 0.40 and 1.71 for predicting no change", "least_change_taken_as_resolved": "0.8 eV"}}, "failed": {"a barrier's change between two metals on one substrate": "an error of 0.44 eV, against a bar of 0.40 and 0.38 for predicting no change", "work of separation": "an error in a change of 1.04 J/m², against a bar of 0.45 and 0.54 for predicting no change"}}, "known_limit": "Against measurements of liquid metals on crystals with a gap, this method's works of separation did worse than predicting no change. They are those of ideal, clean faces, and can be many times the measured ones, above all on diamond, SiC and nitrides. Our DFT code often warns that a k-mesh, which is shifted off Γ, lacks the crystal's symmetry. For 107 bulk crystals with that warning, the HSE06 gaps were within 0.1 eV of VASP's. Its effect on the slabs is untested.", "warnings": ["Nothing tests how far the two crystals would react in time, or whether this interface could be grown. Other faces, endings or oxygen contents can give very different values."], "substrate": {"formula": "BaSe", "space_group": "Fm-3m", "lattice_lengths_A": [6.609, 6.609, 6.609], "face": "(100)", "cells_in_the_ending": 1, "outer_planes_before_relaxing": "BaSe, BaSe at 3.3 Å", "on_the_relaxed_bare_face": "each element's outermost atom lies at a depth of 0.0 Å for Se and 0.0 Å for Ba", "hse06_gap_eV": 2.67, "r2scan_rvv10_gap_without_spin_orbit_coupling_eV": 2.31, "spin_orbit_coupling_included": true, "bare_ionisation_energy_eV": 4.78, "bare_electron_affinity_eV": 2.11}, "film": {"formula": "Pd4Se", "space_group": "P-42_1c", "lattice_lengths_A": [5.255, 5.255, 5.677], "face": "(001)", "cells_in_the_ending": 1, "outer_planes_before_relaxing": "Pd₂, Pd₂ at 1.1 Å, Se at 2.0 Å, Pd₂ at 2.8 Å", "on_the_relaxed_bare_face": "each element's outermost atom lies at a depth of 0.0 Å for Pd and 1.7 Å for Se", "note": "The lattice lengths are the unstrained crystal's, and the bare levels the strained film's.", "bare_work_function_eV": 4.77}, "fit": "4 cells of Pd₄Se(001) on 5 of BaSe(100), with [100] along [01-3], in 109.2 Å² and 160 atoms; the film is strained by −0.6% and −0.6% in the plane and +1.0% along its normal", "values": {"electron_barrier_eV": 1.09, "hole_barrier_eV": 1.58, "work_of_separation_J_per_m2": 1.42, "shortest_distance_across_A": 2.48, "interface_dipole_eV": 1.57}, "standard_errors": {}, "definitions": {"electron_barrier_eV": "The substrate's conduction edge less the Fermi level.", "hole_barrier_eV": "The Fermi level less the substrate's valence edge.", "work_of_separation_J_per_m2": "The energy to part the interface into two relaxed slabs, with the film still strained.", "shortest_distance_across_A": "The shortest distance between an atom of the substrate and one of the film.", "interface_dipole_eV": "How far joining raises the film's levels against the substrate's, from where a common vacuum level puts them."}, "search": ["the learned potential PET-MAD, with D3's dispersion, relaxed 48 placings of 3 pairs of endings, and has a work of separation of 1.46 J/m² for this one", "BaSe ends, before relaxing and in one cell of its face, in BaSe, BaSe at 3.3 Å", "Pd₄Se ends, before relaxing and in one cell of its face, in Pd₂, Pd₂ at 1.1 Å, Se at 2.0 Å, Pd₂ at 2.8 Å"], "other_endings": ["in the same DFT with Pd₄Se ending in Pd₂, Se at 0.9 Å, Pd₂ at 1.8 Å, Pd₂ at 2.8 Å, which ranks 0.36 J/m² behind: electron barrier 1.05 eV, hole barrier 1.61 eV, dipole +1.83 eV and work of separation 1.17 J/m², with a bare work function of 4.99 eV for Pd₄Se and Pd–Se nearest across (its joined cell's furthest atom, of Pd, moved 1.41 Å; less sure, for a rearranged joined cell and a rearranged bare slab)", "in the same DFT with Pd₄Se ending in Se, Pd₂ at 0.9 Å, Pd₂ at 2.0 Å, Se at 2.8 Å, which ranks 0.80 J/m² behind: electron barrier 1.60 eV, hole barrier 1.07 eV, dipole +1.45 eV and work of separation 0.60 J/m², with a bare work function of 5.16 eV for Pd₄Se and Pd–Se nearest across (its joined cell's furthest atom, of Pd, moved 0.89 Å)"], "bonding": "shortest distance across 2.48 Å (Pd–Se, the film's atom first); contacts within 1.17 times their covalent radii and 0.7 Å of both atoms' shortest: Pd–Se 5.5 per nm² at 2.48–2.58 Å, Pd–Ba 11.0 per nm² at 2.98–3.62 Å", "structure": {"cell_A": [[4.673, 9.347, 0.0], [-9.347, 4.673, 0.0], [0.0, 0.0, 46.08]], "symbols": "Ba Se Ba Se Ba Se Ba Se Ba Se Ba Se Ba Se Ba Se Ba Se Ba Se Ba Se Ba Se Ba Se Ba Se Ba Se Ba Se Ba Se Ba Se Ba Se Ba Se Ba Se Ba Se Ba Se Ba Se Ba Se Ba Se Ba Se Ba Se Ba Se Ba Se Se Pd Pd Pd Pd Se Pd Pd Pd Pd Se Pd Pd Pd Pd Se Pd Pd Pd Pd Se Pd Pd Pd Pd Se Pd Pd Pd Pd Se Pd Pd Pd Pd Se Pd Pd Pd Pd Se Pd Pd Pd Pd Se Pd Pd Pd Pd Se Pd Pd Pd Pd Se Pd Pd Pd Pd Se Pd Pd Pd Pd Se Pd Pd Pd Pd Se Pd Pd Pd Pd Se Pd Pd Pd Pd Se Pd Pd Pd Pd Se Pd Pd Pd Pd Se Pd Pd Pd Pd Se Pd Pd Pd Pd", "substrate_atoms": 60, "positions_from_the_learned_potential_A": [[-2.33, 7.01, 7.04], [-4.67, 4.68, 7.01], [-4.67, 4.68, 10.27], [-2.34, 7.02, 10.27], [-2.34, 7.01, 13.59], [-4.67, 4.67, 13.59], [-4.67, 4.67, 16.89], [-2.34, 7.01, 16.89], [-2.37, 6.98, 20.18], [-4.67, 4.62, 20.21], [-4.69, 4.5, 23.63], [-2.36, 6.87, 23.36], [-2.33, 11.69, 7.04], [-4.67, 9.35, 7.01], [-4.67, 9.35, 10.27], [-2.34, 11.69, 10.27], [-2.34, 11.68, 13.59], [-4.67, 9.35, 13.59], [-4.67, 9.35, 16.89], [-2.34, 11.68, 16.89], [-2.37, 11.69, 20.19], [-4.67, 9.34, 20.19], [-4.67, 9.34, 23.64], [-2.49, 11.71, 23.4], [-7.01, 7.01, 7.04], [0.0, 0.01, 7.01], [-9.34, 4.68, 10.27], [-7.01, 7.02, 10.27], [-7.01, 7.01, 13.59], [0.0, 0.0, 13.59], [0.0, 0.0, 16.89], [-7.01, 7.01, 16.89], [-6.97, 7.0, 20.18], [-0.0, 0.05, 20.21], [0.01, 0.17, 23.61], [-6.85, 6.97, 23.36], [2.34, 7.01, 7.04], [0.0, 4.68, 7.01], [0.0, 4.68, 10.27], [2.34, 7.02, 10.27], [2.34, 7.01, 13.59], [-0.0, 4.67, 13.59], [-0.0, 4.67, 16.89], [2.34, 7.01, 16.89], [2.37, 7.02, 20.17], [0.0, 4.65, 20.15], [0.16, 4.82, 23.42], [2.38, 7.14, 23.33], [-2.33, 2.34, 7.04], [0.0, 9.35, 7.01], [0.0, 9.35, 10.27], [-2.34, 2.34, 10.27], [-2.34, 2.34, 13.59], [-0.0, 9.35, 13.59], [-0.0, 9.35, 16.89], [-2.34, 2.34, 16.89], [-2.34, 2.34, 20.23], [-0.0, 9.37, 20.15], [-0.14, 9.18, 23.42], [-2.33, 2.34, 23.94], [3.54, 8.14, 39.07], [-5.62, 10.61, 38.05], [-1.3, 1.0, 38.04], [1.95, 8.12, 37.19], [-4.21, 12.83, 37.19], [0.03, 6.97, 36.19], [3.56, 9.66, 35.3], [-5.82, 11.29, 35.3], [-3.53, 13.03, 34.24], [1.26, 7.92, 34.25], [3.54, 8.14, 33.36], [-5.58, 10.53, 32.47], [-1.35, 1.07, 32.47], [1.99, 8.16, 31.38], [-4.26, 12.79, 31.38], [0.04, 6.97, 30.48], [3.55, 9.66, 29.65], [-5.83, 11.24, 29.65], [-3.53, 13.09, 28.61], [1.29, 7.85, 28.47], [3.58, 7.95, 27.63], [-5.67, 10.29, 26.73], [-1.26, 0.87, 26.87], [2.1, 7.84, 25.7], [-4.0, 12.45, 25.97], [1.2, 3.47, 39.07], [-7.95, 5.94, 38.05], [1.03, 5.67, 38.04], [-0.39, 3.45, 37.19], [-6.54, 8.15, 37.19], [-2.3, 2.29, 36.19], [1.22, 4.99, 35.3], [-8.16, 6.62, 35.3], [-5.86, 8.36, 34.24], [-1.07, 3.24, 34.25], [1.2, 3.46, 33.36], [-7.92, 5.86, 32.47], [0.98, 5.74, 32.47], [-0.35, 3.49, 31.38], [-6.59, 8.11, 31.38], [-2.3, 2.29, 30.54], [1.2, 5.0, 29.57], [-8.18, 6.59, 29.62], [-5.91, 8.28, 28.49], [-1.13, 3.24, 28.59], [1.08, 3.45, 27.6], [-7.9, 5.76, 26.77], [0.75, 5.68, 26.62], [-0.83, 3.31, 25.83], [-7.08, 8.15, 25.53], [-1.14, 10.48, 39.07], [-0.94, 8.28, 38.05], [-5.98, 3.33, 38.04], [-2.72, 10.46, 37.19], [0.47, 10.49, 37.19], [-4.64, 9.3, 36.19], [-1.11, 12.0, 35.3], [-1.15, 8.95, 35.3], [1.15, 10.69, 34.24], [-3.41, 10.25, 34.25], [-1.13, 10.47, 33.36], [-0.91, 8.2, 32.47], [-6.03, 3.4, 32.47], [-2.68, 10.5, 31.38], [0.42, 10.45, 31.38], [-4.64, 9.3, 30.47], [-1.1, 12.02, 29.62], [-1.13, 8.94, 29.57], [1.2, 10.7, 28.58], [-3.36, 10.34, 28.51], [-1.01, 10.5, 27.6], [-0.65, 8.28, 26.61], [-6.05, 3.53, 26.77], [-2.22, 10.48, 25.54], [0.89, 10.65, 25.82], [-3.47, 5.8, 39.07], [-3.28, 3.6, 38.05], [-3.64, 8.01, 38.04], [-5.06, 5.79, 37.19], [-1.87, 5.82, 37.19], [-6.98, 4.63, 36.19], [-3.45, 7.32, 35.3], [-3.48, 4.28, 35.3], [-1.19, 6.02, 34.24], [-5.75, 5.58, 34.25], [-3.47, 5.8, 33.36], [-3.25, 3.52, 32.47], [-3.69, 8.08, 32.47], [-5.02, 5.82, 31.38], [-1.92, 5.78, 31.38], [-6.98, 4.63, 30.55], [-3.44, 7.37, 29.65], [-3.48, 4.27, 29.66], [-1.21, 6.09, 28.47], [-5.75, 5.53, 28.63], [-3.5, 5.97, 27.64], [-3.34, 3.72, 26.88], [-3.55, 8.31, 26.76], [-5.28, 6.23, 26.01], [-2.01, 6.1, 25.71]], "relaxed_positions_A": [[-2.33, 7.01, 7.04], [-4.67, 4.68, 7.01], [-4.67, 4.68, 10.27], [-2.34, 7.02, 10.27], [-2.34, 7.01, 13.59], [-4.67, 4.67, 13.59], [-4.67, 4.67, 16.89], [-2.34, 7.01, 16.89], [-2.37, 6.99, 20.17], [-4.67, 4.62, 20.22], [-4.69, 4.52, 23.63], [-2.36, 6.87, 23.36], [-2.33, 11.69, 7.04], [-4.67, 9.35, 7.01], [-4.67, 9.35, 10.27], [-2.34, 11.69, 10.27], [-2.34, 11.68, 13.59], [-4.67, 9.35, 13.59], [-4.67, 9.35, 16.89], [-2.34, 11.68, 16.89], [-2.38, 11.69, 20.18], [-4.67, 9.35, 20.2], [-4.67, 9.34, 23.66], [-2.48, 11.7, 23.41], [-7.01, 7.01, 7.04], [0.0, 0.01, 7.01], [-9.34, 4.68, 10.27], [-7.01, 7.02, 10.27], [-7.01, 7.01, 13.59], [0.0, 0.0, 13.59], [0.0, 0.0, 16.89], [-7.01, 7.01, 16.89], [-6.97, 7.0, 20.17], [-0.0, 0.05, 20.22], [0.01, 0.16, 23.62], [-6.87, 6.99, 23.37], [2.34, 7.01, 7.04], [0.0, 4.68, 7.01], [0.0, 4.68, 10.27], [2.34, 7.02, 10.27], [2.34, 7.01, 13.59], [0.0, 4.67, 13.59], [0.0, 4.67, 16.89], [2.34, 7.01, 16.89], [2.37, 7.03, 20.16], [0.0, 4.65, 20.15], [0.16, 4.81, 23.38], [2.37, 7.14, 23.34], [-2.33, 2.34, 7.04], [0.0, 9.35, 7.01], [0.0, 9.35, 10.27], [-2.34, 2.34, 10.27], [-2.34, 2.34, 13.59], [0.0, 9.35, 13.59], [0.0, 9.35, 16.89], [-2.34, 2.34, 16.89], [-2.34, 2.34, 20.2], [-0.0, 9.36, 20.15], [-0.14, 9.2, 23.39], [-2.33, 2.34, 24.06], [3.53, 8.14, 39.09], [-5.62, 10.62, 38.07], [-1.3, 1.0, 38.07], [1.95, 8.13, 37.21], [-4.21, 12.83, 37.22], [0.03, 6.97, 36.22], [3.56, 9.67, 35.33], [-5.82, 11.29, 35.33], [-3.53, 13.03, 34.27], [1.26, 7.92, 34.27], [3.54, 8.14, 33.39], [-5.58, 10.54, 32.5], [-1.35, 1.07, 32.5], [1.99, 8.17, 31.41], [-4.26, 12.79, 31.41], [0.04, 6.98, 30.5], [3.56, 9.65, 29.66], [-5.83, 11.26, 29.67], [-3.51, 13.05, 28.64], [1.28, 7.89, 28.51], [3.58, 7.99, 27.64], [-5.69, 10.33, 26.74], [-1.28, 0.89, 26.83], [2.06, 7.9, 25.7], [-3.99, 12.47, 25.98], [1.2, 3.47, 39.09], [-7.95, 5.94, 38.07], [1.03, 5.67, 38.07], [-0.39, 3.46, 37.21], [-6.55, 8.16, 37.22], [-2.3, 2.3, 36.22], [1.22, 4.99, 35.33], [-8.16, 6.62, 35.33], [-5.87, 8.36, 34.27], [-1.07, 3.25, 34.27], [1.2, 3.47, 33.39], [-7.92, 5.86, 32.5], [0.98, 5.75, 32.5], [-0.35, 3.49, 31.41], [-6.59, 8.12, 31.41], [-2.3, 2.3, 30.54], [1.21, 4.99, 29.62], [-8.18, 6.61, 29.66], [-5.87, 8.31, 28.5], [-1.14, 3.23, 28.59], [1.09, 3.47, 27.64], [-7.91, 5.75, 26.82], [0.79, 5.7, 26.65], [-0.77, 3.35, 25.85], [-7.07, 8.12, 25.56], [-1.14, 10.48, 39.09], [-0.94, 8.28, 38.07], [-5.98, 3.34, 38.07], [-2.72, 10.47, 37.21], [0.46, 10.5, 37.22], [-4.64, 9.31, 36.22], [-1.12, 12.0, 35.33], [-1.15, 8.96, 35.33], [1.14, 10.7, 34.27], [-3.41, 10.26, 34.27], [-1.13, 10.48, 33.39], [-0.91, 8.2, 32.5], [-6.03, 3.41, 32.5], [-2.68, 10.5, 31.41], [0.42, 10.45, 31.41], [-4.64, 9.31, 30.5], [-1.1, 12.02, 29.66], [-1.13, 8.96, 29.61], [1.21, 10.72, 28.59], [-3.41, 10.31, 28.51], [-1.02, 10.49, 27.64], [-0.71, 8.26, 26.65], [-6.04, 3.53, 26.82], [-2.23, 10.51, 25.58], [0.84, 10.61, 25.85], [-3.48, 5.81, 39.09], [-3.28, 3.61, 38.07], [-3.64, 8.01, 38.07], [-5.06, 5.79, 37.21], [-1.87, 5.82, 37.22], [-6.98, 4.64, 36.22], [-3.45, 7.33, 35.33], [-3.48, 4.28, 35.33], [-1.19, 6.02, 34.27], [-5.75, 5.58, 34.27], [-3.47, 5.8, 33.39], [-3.25, 3.53, 32.5], [-3.69, 8.08, 32.5], [-5.02, 5.83, 31.41], [-1.92, 5.78, 31.41], [-6.98, 4.64, 30.56], [-3.45, 7.37, 29.67], [-3.49, 4.3, 29.66], [-1.2, 6.07, 28.5], [-5.77, 5.57, 28.64], [-3.5, 5.96, 27.65], [-3.33, 3.72, 26.82], [-3.57, 8.3, 26.74], [-5.3, 6.19, 26.02], [-1.99, 6.07, 25.7]], "largest_force_eV_per_A": 0.044}, "run_times": ["structure search with the learned potential PET-MAD and D3 (160 atoms): 225 s on 16 vCPUs (AMD EPYC).", "r²SCAN+rVV10 potentials and edges of a bulk crystal in our DFT code (2 atoms): 7 s on 16 vCPUs (Intel Xeon).", "HSE06 band edges of a bulk crystal in our DFT code (2 atoms): 6 s on 16 vCPUs (AMD EPYC).", "r²SCAN+rVV10 relaxation of a slab in our DFT code, 7 runs (60 to 160 atoms): 45 to 686 s each on 16 vCPUs (Intel Xeon).", "r²SCAN+rVV10 single point of a slab in our DFT code, 3 runs (160 atoms): 494 to 686 s each on 60 vCPUs (AMD EPYC, Intel Xeon).", "r²SCAN+rVV10 single point of a slab in our DFT code, 4 runs (60 to 100 atoms): 109 to 279 s each on 16 vCPUs (Intel Xeon)."]}